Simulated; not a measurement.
{"reaction": "ZrH3F + SiH4 → ZrH4 + SiH3F", "what": "Exchange of ligands in the gas: F on Zr changes places with H on the Si of SiH4.", "about": "One reaction of two uncharged molecules in the gas. The first is a precursor for atomic layer or chemical vapour deposition, a fragment of one or the product of its earlier exchanges, and the other a co-reactant, etchant, by-product or radical that it may meet. Such reactions run where doses overlap, and are only analogues of those on a surface. The reaction was listed by rule, so the same pair may react faster in another way, and its molecules may never have been made. Each is taken as a monomer, though some, such as BH3 and many of Al's, dimerise. Formulas show which atoms are joined, and no multiple bonds.", "method": {"program": "PySCF 2.15.1, in Gaussian basis sets with density fitting. Elements beyond Kr have scalar-relativistic core potentials, and lighter ones no relativity.", "search": "The learned potential OrbMol-v2 searched each molecule's shapes, conformers and spins. It sought the path from random guesses with the bonds half made, and by drawing the free molecules together, and followed each saddle down on both sides. Isomers of one complex are taken to interconvert freely.", "structures": "The lowest few forms of each molecule and the lowest path's saddles were relaxed in ωB97X-D3(BJ), in def2-TZVP with def2-SVP on C and H. So were that path's intermediates, and the reactants' complex and the deepest one where the potential binds them by over 34 kJ/mol, in one whole spin. That functional also gave the harmonic vibrations (by finite differences), the dipoles, the Mayer bond orders and the Hirshfeld charges, whose free atoms are spherical, spin-restricted Hartree–Fock ones.", "energies": "Single points on those structures in def2-TZVPD, with no counterpoise correction. ωB97M-V is the main method, and each molecule has the spin that is lowest in it. Open shells are unrestricted, and so is a singlet saddle, pair's complex or molecule with a partly filled d shell, where ωB97X-D3(BJ) finds that lower. Those states were tested for stability only in that functional, from which the others start. The d⁰ molecules of Cr, Ru and Os were tested too, unless a doubt says otherwise, but are taken as open shells only where all four functionals prefer that by 8 kJ/mol or more, since exact exchange favours it. Other singlet molecules are restricted and untested. r²SCAN has no exact exchange, and usually puts barriers too low. Spin–orbit coupling is left out, but for the levels of free O, OH and halogen atoms, which are from separate first-order PBE0 runs in our DFT code.", "CCSD(T)": "On restricted Hartree–Fock orbitals with a frozen core, in def2-TZVPP, plus MP2's change on going to def2-QZVPP. It isn't extrapolated to a complete basis. Transition metals' outer s and p shells, and the d shells of Ga to Br and In to I, are correlated in these valence bases with no counterpoise correction, which overbinds their saddles and complexes (by up to 26 kJ/mol, or 39%, in a few tests in MP2).", "thermal_terms": "Ideal gases at 1 bar, of rigid rotors with unscaled harmonic vibrations, each in one conformer. The entropy of modes under about 100 cm⁻¹ is damped by Grimme's formula. All the methods share these terms.", "rates": "Transition-state theory from the free reactants over each saddle, with Eckart's tunnelling. That is in series with their meeting, as hard spheres 5 Å across, and with the products' parting, by detailed balance with such a meeting (or for a single product, with its falling apart at kT/h). They're forward rates, in the limit of high pressure, with any complex in a steady state. An error of 10 kJ/mol changes one eightfold at 300 °C. The shared entropies' error can be tenfold too, and isn't in the spread."}, "known_errors": ["Against measurements on small molecules, ωB97M-V missed three of our five marks. Its reaction enthalpies are off by 7 kJ/mol on average (8%) in 27 cases with no transition metal, which passed, and by 20 (24%) in 14 with one, which missed. Its 16 rates of abstraction are off threefold on average, which passed. Its 12 other rates are off twentyfold, and their changes between like cases by 106%, which missed. The worst are its only two of transition metals: Ti(NMe2)4 with NH3 is ten million times too slow, for no known reason, and Fe(CO)4 with H2, which changes spin, 20,000 times too fast. Its 20 activation energies are off by 7 kJ/mol (42%), which missed. In that order CCSD(T), which lacks that Ti case, is off by 6%, 16%, elevenfold, eightfold and 21%. Four more cases have no calculated rate. Nearly all the rates are of silanes and germanes, and none is of Mo, W, Ru, Rh or Ir, nor of an exchange between centres, a silylation, an addition to an oxo or a transfer of O.", "In 47 random cases with a rate, most of them small, a separate search from other random starts gave one over ten times higher in 1 (2%), by 300,000 times, and over ten times lower in 2.", "DFT refines only the potential's lowest saddle for a stage, unless that fails. "], "molecules": {"ZrH3F": {"spin": "singlet", "reacting_bonds": ["Zr–F 1.88 Å, order 0.99"], "charges_e": ["Zr +0.79"], "dipole_D": 0.6, "symmetry_number": 3}, "SiH4": {"spin": "singlet", "reacting_bonds": ["Si–H 1.48 Å, order 0.96"], "charges_e": ["Si +0.29"], "dipole_D": 0.0, "symmetry_number": 12}, "ZrH4": {"spin": "singlet", "reacting_bonds": ["Zr–H 1.85 Å, order 0.96"], "charges_e": ["Zr +0.73"], "dipole_D": 0.0, "symmetry_number": 12}, "SiH3F": {"spin": "singlet", "reacting_bonds": ["Si–F 1.61 Å, order 1.06"], "charges_e": ["Si +0.43"], "dipole_D": 1.32, "symmetry_number": 3}}, "reaction_enthalpy_at_298_K_kJ_mol": {"ωB97M-V": 125.9, "PW6B95-D3(BJ)": 127.0, "PBE0-D3(BJ)": 130.2, "r²SCAN-D4": 134.1, "CCSD(T)": 128.1, "range": "8.2 kJ/mol, 6% of their mean size", "signs": "agree"}, "of_which_zero_point_kJ_mol": -2.6, "reaction_entropy_at_298_K_J_mol_K": -0.2, "ωB97M-V_reaction_free_energy_at_1_bar_kJ_mol": {"100 °C": 126.0, "200 °C": 126.0, "300 °C": 126.1, "400 °C": 126.1}, "paths": [{"whole_spin": "singlet", "tries": 64, "path": "The lowest found. A lower one may exist.", "stages": [{"no_barrier": "On the potential the free products can fall together into the reactants' complex with no barrier. ωB97X-D3(BJ) single points at 21 places on that approach, from +1 to -161 kJ/mol over those molecules in their lowest spins, show none over 4 kJ/mol, though one between two of them wouldn't show, and that functional and basis tend to bind more than ωB97M-V does."}], "lowest_complexes_found": [{"what": "the products' complex", "enthalpy_over_the_free_reactants_at_298_K_kJ_mol": {"ωB97M-V": 63.9, "PW6B95-D3(BJ)": 47.4, "PBE0-D3(BJ)": 46.2, "r²SCAN-D4": 53.3, "range": "17.7 kJ/mol, 34% of their mean size", "signs": "agree"}, "entropy_at_298_K_J_mol_K": -141.6, "parting": ["Zr–F 3.81 Å, order 0.03", "Si–H 3.56 Å, order 0.00"], "forming": ["Zr–H 1.85 Å, order 0.97", "Si–F 1.62 Å, order 1.09"], "other_bonds_between_the_two": ["Zr–Si 2.61 Å, order 0.61", "Zr–H 2.10 Å, order 0.28", "Zr–H 2.10 Å, order 0.28", "H–Si 1.71 Å, order 0.48"], "charge_on_the_first_reactants_atoms_e": -0.08}]}], "rates": {"no_saddle": "The methods enter only by the reaction's free energy, so their agreement says nothing of the rate's error.", "°C": [100, 200, 300, 400], "log10_rate_constant_cm3_per_molecule_and_s": {"ωB97M-V": [-27.1, -23.3, -20.8, -19.1], "PW6B95-D3(BJ)": [-27.2, -23.4, -20.9, -19.1], "PBE0-D3(BJ)": [-27.6, -23.7, -21.2, -19.4], "r²SCAN-D4": [-28.2, -24.2, -21.6, -19.7], "CCSD(T)": [-27.4, -23.5, -21.0, -19.2], "range": [1.1, 0.9, 0.8, 0.6]}, "ωB97M-V_log10_chance_per_collision": [-17.7, -14.0, -11.5, -9.8], "ωB97M-V_limited_at_300_°C_by": "the products' parting, so this is only a ceiling, and the need to line up can make the real rate far lower"}, "run_times": ["search over shapes, conformers and spins, with the learned potential OrbMol-v2, 4 runs (5 atoms): 9 to 13 s each on 4 vCPUs (AMD EPYC, Intel Xeon).", "ωB97X-D3(BJ) relaxations and vibrations, and single points in four functionals, in PySCF, 4 runs (5 atoms): 22 to 42 s each on 4 vCPUs (AMD EPYC).", "search for a reaction's path, with the learned potential OrbMol-v2 (10 atoms): 95 s on 16 vCPUs (Intel Xeon).", "ωB97X-D3(BJ) single points along a path, in PySCF (10 atoms): 52 s on 8 vCPUs (AMD EPYC).", "ωB97X-D3(BJ) relaxation of a complex, its vibrations, and single points in four functionals, in PySCF (10 atoms): 233 s on 8 vCPUs (AMD EPYC).", "CCSD(T) in a triple-zeta basis, and MP2 in that and a quadruple-zeta one, in PySCF, 4 runs (5 atoms): 16 to 57 s each on 4 vCPUs (AMD EPYC)."]}